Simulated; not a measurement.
{"property": "segregation of a dopant, solute or vacancy to a planar fault", "host": "ZnO", "host_structure": "wurtzite", "fault": "prismatic stacking fault on (1 1 -2 0), with a shift of 1/2[1 -1 0 1]", "guest": "Te on a site of O, neutral", "series": ["Guests on sites of O at the prismatic stacking fault on (1 1 -2 0), with a shift of 1/2[1 -1 0 1] in wurtzite ZnO"], "definition": "A segregation energy is that of the cell with the guest at a site, less that with it at the reference, 12.2 Å from the fault's middle. A negative one means that the fault binds the guest. The record is for this charge alone, which needn't be the stable one.", "method": "r²SCAN, with plane waves and PAW, in a fixed periodic cell of 240 sites, in which the faults lie 24 Å apart and the guest 10.4 Å from its images. The learned potential PET-MAD, which knows no charge, relaxed 24 starts, with the guest or its neighbours pushed off each site. r²SCAN relaxed every atom, from each ideal site and from a form off it, shaken and without symmetry. The plane waves faded out smoothly about a cutoff of 540 eV, with Gaussian smearing of 0.01 eV, and energies are taken to zero width. The k-mesh was 2×2×1, shifted off Γ. The DFT code's search for lower electronic states ran on each final structure, and included magnetic ones. HSE06 and PBEsol repeated the main sites as single points on r²SCAN's structures, at 510 and 510 eV. The structures were scaled by 0.999 for PBEsol, which brings the pure host to that functional's own volume. There is no spin–orbit coupling, and no vibration or temperature. Neighbours are listed out to 2.40 Å, or to 1.22 times the nearest one's distance if that is more.", "known_errors": "No segregation energy has been checked against a measurement. Wider or longer cells moved ten guests' energies by 0.003 eV (3%) on average, and at most by 0.019. A search with about three times the starts, and harder shakes, changed one of 32 cases drawn at random by over 0.01 eV: an interstitial H, by 0.08. None of those guests had a lone pair.", "segregation_energy_on_the_site_nearest_the_fault's_middle_eV": {"r2SCAN": -0.632, "HSE06": -0.642, "PBEsol": -0.584}, "agreement": "The methods agree on the sign. They span 0.058, or 9% of their mean size.", "sites": [{"height_ang": -0.93, "segregation_energy_eV": {"r2SCAN": -0.632, "HSE06": -0.642, "PBEsol": -0.584}, "r2SCAN": {"without_the_guest": {"neighbours_ang": "1 Zn at 1.936, 1 Zn at 1.970, 1 Zn at 1.975, 1 Zn at 2.062", "bader_charge_e": -1.29}, "neighbours_ang": "1 Zn at 2.499, 1 Zn at 2.506, 1 Zn at 2.546, 1 Zn at 2.767, 1 Zn at 2.975", "move_off_the_site_ang": 0.8, "bader_charge_e": -0.69, "gap_on_a_mesh_that_misses_the_band_edges_eV": 1.68}}, {"height_ang": -2.54, "segregation_energy_eV": {"r2SCAN": 0.058, "HSE06": 0.089, "PBEsol": 0.087}, "r2SCAN": {"without_the_guest": {"neighbours_ang": "1 Zn at 1.932, 2 Zn at 1.973, 1 Zn at 1.976", "bader_charge_e": -1.29}, "neighbours_ang": "1 Zn at 2.424, 1 Zn at 2.482, 1 Zn at 2.488, 1 Zn at 2.499", "move_off_the_site_ang": 0.11, "bader_charge_e": -0.63, "gap_on_a_mesh_that_misses_the_band_edges_eV": 1.73}}, {"height_ang": 4.15, "segregation_energy_eV": {"r2SCAN": -0.005}, "r2SCAN": {"without_the_guest": {"neighbours_ang": "2 Zn at 1.969, 2 Zn at 1.976", "bader_charge_e": -1.29}, "neighbours_ang": "2 Zn at 2.478, 1 Zn at 2.492, 1 Zn at 2.505", "move_off_the_site_ang": 0.08, "bader_charge_e": -0.66, "gap_on_a_mesh_that_misses_the_band_edges_eV": 1.77}}, {"height_ang": -5.77, "segregation_energy_eV": {"r2SCAN": -0.008}, "r2SCAN": {"without_the_guest": {"neighbours_ang": "3 Zn at 1.970, 1 Zn at 1.979", "bader_charge_e": -1.29}, "neighbours_ang": "3 Zn at 2.480, 1 Zn at 2.508", "move_off_the_site_ang": 0.08, "bader_charge_e": -0.66, "gap_on_a_mesh_that_misses_the_band_edges_eV": 1.79}}, {"height_ang": 10.62, "segregation_energy_eV": {"r2SCAN": 0.0}, "r2SCAN": {"without_the_guest": {"neighbours_ang": "3 Zn at 1.971, 1 Zn at 1.979", "bader_charge_e": -1.29}, "neighbours_ang": "3 Zn at 2.480, 1 Zn at 2.508", "move_off_the_site_ang": 0.08, "bader_charge_e": -0.66, "gap_on_a_mesh_that_misses_the_band_edges_eV": 1.8}}, {"height_ang": 12.24, "role": "the reference", "stands_at_eV": 0.0, "r2SCAN": {"without_the_guest": {"neighbours_ang": "3 Zn at 1.971, 1 Zn at 1.979", "bader_charge_e": -1.29}, "neighbours_ang": "3 Zn at 2.480, 1 Zn at 2.508", "move_off_the_site_ang": 0.08, "bader_charge_e": -0.66, "gap_on_a_mesh_that_misses_the_band_edges_eV": 1.8}}], "relaxation_volume_at_the_reference_from_the_cell's_pressure_r2SCAN_ang3": 20.8, "clean_fault_r2SCAN": {"energy_mJ_per_m2": 522, "expansion_along_the_normal_ang": 0.215, "volume_for_each_site_ang3": 11.92}, "perfect_crystal_r2SCAN": {"space_group": "P6_3mc (186)", "unstrained_cell_to_which_the_indices_refer": {"a_ang": 3.236, "b_ang": 3.236, "c_ang": 5.212, "alpha": 90.0, "beta": 90.0, "gamma": 120.0}, "bulk_modulus_at_fixed_shape_and_sites_GPa": 150, "unstrained_gap_eV": 1.26}, "structures_r2SCAN": {"about": "The atoms are those nearest the guest, in Å from it, with z along the fault's normal.", "cell_ang": [[10.423, 0.0, 0.0], [0.0, 11.208, 0.0], [-2.606, 0.0, 24.482]], "at_a_height_of_-0.93_ang": ["Te 0.000 0.000 0.000", "Zn -0.852 0.386 -2.317", "Zn -0.911 -1.067 2.076", "Zn 2.416 -0.746 -0.298", "Zn -0.675 -2.671 -0.256", "Zn -0.629 2.885 -0.356", "O -0.051 2.202 -2.125", "O -0.049 -2.837 1.623", "Zn -3.210 -0.764 -0.295", "O -0.043 2.931 1.582", "O 2.758 -0.851 1.665", "O 2.711 0.167 -1.990", "O -0.048 0.073 3.379", "Zn 1.917 1.988 -1.952", "O -2.817 -0.881 1.689", "O -2.784 0.158 -1.990"], "at_the_reference": ["Te 0.000 0.000 0.000", "Zn -0.883 1.141 2.016", "Zn -0.883 1.140 -2.017", "Zn -0.875 -2.321 0.000", "Zn 2.508 -0.007 0.000", "Zn -3.216 -0.008 -0.001", "O 2.713 0.970 -1.701", "O 2.713 0.970 1.702", "O 2.714 -1.969 0.000", "O -0.081 2.911 1.728", "O -0.081 2.911 -1.728", "O -0.078 -2.946 1.680", "O -0.078 -2.946 -1.681", "O -0.078 0.016 3.404", "O -0.078 0.016 -3.405", "O -2.823 0.968 1.702", "O -2.824 0.968 -1.704", "O -2.819 -1.970 -0.001"]}, "run_times": ["r²SCAN relaxation of the perfect crystal, in the DFT code (4 atoms): 13 s on 8 vCPUs (AMD EPYC).", "a search of a boundary's structures on the learned potential PET-MAD (60 atoms): 88 s on 16 vCPUs (AMD EPYC).", "r²SCAN relaxation of a fault, with single points of it and of the perfect crystal, in the DFT code (60 atoms): 965 s on 16 vCPUs (Intel Xeon).", "a search of a guest's sites and forms on the learned potential PET-MAD (240 atoms): 185 s on 16 vCPUs (AMD EPYC).", "r²SCAN runs of the wide cell without a guest, in the DFT code, 2 runs (240 atoms): 21 to 194 s each on 16 vCPUs (AMD EPYC).", "r²SCAN relaxation and single point of a guest at one site, in the DFT code, 12 runs (240 atoms): 416 to 2,386 s each on 16 vCPUs (AMD EPYC, Intel Xeon, Intel Xeon 6975P-C).", "HSE06 single points on r²SCAN's structures, in the DFT code (240 atoms): 86 s on one H100.", "PBEsol search for the perfect crystal's volume, in the DFT code (4 atoms): 4 s on 8 vCPUs (AMD EPYC).", "PBEsol single points on r²SCAN's structures, in the DFT code, 3 runs (240 atoms): 281 to 340 s each on 16 vCPUs (Intel Xeon 6975P-C)."]}